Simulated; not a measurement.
{"material": "Fd-3m Si(110) on I4₁/amd SrCu₂O₂(100)", "family": "junctions of semiconductors and insulators", "design": {"substrate": "SrCu2O2", "film": "Si", "fit": 1}, "method": "One abrupt interface between two stoichiometric slabs in vacuum, at 0 K, with the film strained to the substrate. Indices are on the axes of each space group's standard setting. Each crystal was relaxed beforehand in r²SCAN+rVV10 in VASP. The learned potential PET-MAD ranked its faces and endings, and with D3 chose the arrangement, and but for magnetic metals and some other magnets set the film's thinning and inner displacements and each slab's far face, which DFT holds as they are. r²SCAN+rVV10 in our DFT code (PAW, 480 eV, dipole correction) relaxed up to 6 Å on each side of the interface, and the same atoms of each slab alone, for up to three pairs of endings. The values are those of the pair with the highest work of separation less the cost of its two cuts, which is the potential's less what the bare slabs gain in DFT. Band edges are those of the unstrained bulk crystals in HSE06, plus any spin–orbit shift from r²SCAN in VASP, lined up by the atoms' potentials in each slab's middle, and followed to the interface along any field there.", "check_against_measurements": {"summary": "The valence offsets were compared with published measurements on 103 pairs, whatever face was measured, and the conduction offsets on 40, many of them derived from measured gaps. They were 0.91 and 0.93 eV off (root mean square). Half of the valence offsets were within 0.38 eV, but 19 missed by over 1 eV, and the worst by 3.9 eV. Sorted afterwards, those with a face that is said to be made neutral by a partly filled plane, or with a warning of a field, did no better than predicting no change, and those with a gap of over 6 eV were about 1.2 eV off. The work and the dipole are unchecked. About a fifth of the library was added after this comparison: most of its magnets, ordered alloys and semimetals, every crystal of over 24 atoms, and those with Pr, Nd or a noble gas.", "properties": {"valence offset": {"bar": "missed, with a mean error in a change of 0.92 eV, against a bar of 0.35 and 1.76 for predicting no change", "least_change_taken_as_resolved": "0.95 eV"}, "conduction offset": {"bar": "missed, with a mean error in a change of 0.70 eV, against a bar of 0.35 and 1.42 for predicting no change", "least_change_taken_as_resolved": "0.95 eV"}}}, "known_limit": "Our DFT code often warns that a k-mesh, which is shifted off Γ, lacks the crystal's symmetry. For 107 bulk crystals with that warning, the HSE06 gaps were within 0.1 eV of VASP's. Its effect on the slabs is untested.", "warnings": ["Nothing tests how far the two crystals would react in time, or whether this interface could be grown. Other faces, endings or oxygen contents can give very different values."], "caution": "Some of these results are doubtful; see the notes after them.", "substrate": {"formula": "SrCu2O2", "space_group": "I4_1/amd", "lattice_lengths_A": [5.418, 5.418, 9.833], "face": "(100)", "cells_in_the_ending": 1, "outer_planes_before_relaxing": "Cu, Sr₂Cu₂O₄ at 1.4 Å, Cu₂ at 2.7 Å (the cut goes through a plane of Cu₂, and leaves it partly filled, with Cu)", "on_the_relaxed_bare_face": "each element's outermost atom lies at a depth of 0.0 Å for Cu, 0.4 Å for O and 0.5 Å for Sr", "hse06_gap_eV": 3.09, "r2scan_rvv10_gap_without_spin_orbit_coupling_eV": 2.03, "spin_orbit_coupling_included": true, "bare_ionisation_energy_eV": 4.73, "bare_electron_affinity_eV": 1.64}, "film": {"formula": "Si", "space_group": "Fd-3m", "lattice_lengths_A": [5.431, 5.431, 5.431], "face": "(110)", "cells_in_the_ending": 1, "outer_planes_before_relaxing": "Si₂, Si₂ at 1.9 Å", "note": "The lattice lengths are the unstrained crystal's, and the bare levels the strained film's.", "hse06_gap_eV": 1.12, "r2scan_rvv10_gap_without_spin_orbit_coupling_eV": 0.72, "spin_orbit_coupling_included": false, "bare_ionisation_energy_eV": 5.59, "bare_electron_affinity_eV": 4.48}, "fit": "5 cells of Si(110) on 2 of SrCu₂O₂(100), with [001] along [010], in 106.6 Å² and 270 atoms; the film is strained by +2.4% and −0.2% in the plane and −0.2% along its normal", "values": {"valence_offset_eV": 1.02, "conduction_offset_eV": -0.96, "work_of_separation_J_per_m2": 1.45, "shortest_distance_across_A": 1.7, "interface_dipole_eV": 1.88, "alignment": "straddling (type I), with the lower conduction edge in Si and the higher valence edge in Si"}, "standard_errors": {}, "definitions": {"valence_offset_eV": "The film's valence edge less the substrate's.", "conduction_offset_eV": "The film's conduction edge less the substrate's.", "work_of_separation_J_per_m2": "The energy to part the interface into two relaxed slabs, with the film still strained.", "shortest_distance_across_A": "The shortest distance between an atom of the substrate and one of the film.", "interface_dipole_eV": "How far joining raises the film's levels against the substrate's, from where a common vacuum level puts them."}, "search": ["the learned potential PET-MAD, with D3's dispersion, relaxed 32 placings, and has a work of separation of 1.59 J/m² for this one", "SrCu₂O₂ ends, before relaxing and in one cell of its face, in Cu, Sr₂Cu₂O₄ at 1.4 Å, Cu₂ at 2.7 Å (the cut goes through a plane of Cu₂, and leaves it partly filled, with Cu)", "Si ends, before relaxing and in one cell of its face, in Si₂, Si₂ at 1.9 Å", "the far face of Si, away from the interface, is capped with hydrogen, which the count of atoms includes"], "other_endings": [], "bonding": "shortest distance across 1.70 Å (Si–O, the film's atom first); contacts within 1.17 times their covalent radii and 0.7 Å of both atoms' shortest: Si–O 1.9 per nm² at 1.70 Å, Si–Cu 9.4 per nm² at 2.38–2.60 Å, Si–Sr 3.8 per nm² at 3.06–3.13 Å", "structure": {"cell_A": [[5.418, 0.0, 0.0], [0.0, 19.665, 0.0], [0.0, 0.0, 56.0]], "symbols": "Cu Sr Sr Cu Cu O O O O Cu Cu Sr Sr Cu Cu O O O O Cu Cu Sr Sr Cu Cu O O O O Cu Cu Sr Sr Cu Cu O O O O Cu Cu Sr Sr Cu Cu O O O O Cu Cu Sr Sr Cu Cu O O O O Cu Cu Sr Sr Cu Cu O O O O Cu Cu Sr Sr Cu Cu O O O O Cu Cu Sr Sr Cu Cu O O O O Cu Cu Sr Sr Cu Cu O O O O Cu Cu Sr Sr Cu Cu O O O O Cu Cu Sr Sr Cu Cu O O O O Cu Cu Sr Sr Cu Cu O O O O Cu Cu Sr Sr Cu Cu O O O O Cu Si Si Si Si Si Si Si Si Si Si Si Si Si Si Si Si Si Si Si Si Si Si Si Si H H Si Si Si Si Si Si Si Si Si Si Si Si Si Si Si Si Si Si Si Si Si Si Si Si H H Si Si Si Si Si Si Si Si Si Si Si Si Si Si Si Si Si Si Si Si Si Si Si Si H H Si Si Si Si Si Si Si Si Si Si Si Si Si Si Si Si Si Si Si Si Si Si Si Si H H Si Si Si Si Si Si Si Si Si Si Si Si Si Si Si Si Si Si Si Si Si Si Si Si H H", "substrate_atoms": 140, "positions_from_the_learned_potential_A": [[5.42, 0.55, 7.24], [2.71, 2.34, 7.82], [0.0, 4.89, 7.8], [1.36, 8.48, 7.76], [4.05, 8.47, 7.77], [5.42, 2.39, 7.7], [2.7, 4.7, 7.83], [2.71, 19.53, 7.94], [5.42, 7.28, 7.94], [2.71, 5.97, 9.11], [0.0, 1.54, 9.41], [5.42, 7.35, 10.49], [2.71, 19.59, 10.51], [4.06, 3.64, 10.49], [1.36, 3.64, 10.49], [2.71, 7.28, 10.43], [5.42, 9.86, 10.54], [0.0, 4.89, 10.53], [2.71, 2.39, 10.5], [0.0, 1.19, 11.93], [2.71, 6.1, 11.83], [2.71, 2.46, 13.23], [5.42, 4.92, 13.23], [1.35, 8.6, 13.23], [4.06, 8.6, 13.23], [0.0, 2.47, 13.23], [2.71, 4.9, 13.23], [2.71, 0.01, 13.23], [5.42, 7.36, 13.23], [2.71, 6.15, 14.58], [0.0, 1.23, 14.58], [0.0, 7.37, 15.94], [2.71, 0.0, 15.94], [4.06, 3.69, 15.94], [1.35, 3.69, 15.94], [2.71, 7.39, 15.94], [5.42, 9.82, 15.94], [0.0, 4.93, 15.94], [2.71, 2.44, 15.94], [0.0, 1.23, 17.29], [2.71, 6.15, 17.29], [2.71, 2.46, 18.65], [0.0, 4.92, 18.65], [1.35, 8.6, 18.65], [4.06, 8.6, 18.65], [0.0, 2.47, 18.65], [2.71, 4.9, 18.65], [2.71, 0.01, 18.65], [5.42, 7.36, 18.65], [2.68, 5.96, 20.18], [5.39, 1.18, 19.95], [5.38, 7.33, 21.41], [2.68, 19.54, 21.27], [3.94, 3.67, 21.36], [1.25, 3.7, 21.34], [2.67, 7.19, 21.56], [0.06, 9.76, 21.29], [5.29, 4.9, 21.42], [2.59, 2.43, 21.24], [5.27, 1.23, 22.58], [2.39, 6.34, 23.19], [2.43, 2.33, 23.83], [5.05, 5.0, 24.19], [1.38, 8.83, 24.29], [4.08, 8.46, 24.25], [5.21, 2.58, 23.78], [2.04, 5.12, 24.63], [2.53, 19.61, 23.64], [0.17, 7.42, 23.89], [5.08, 1.51, 25.49], [5.42, 10.38, 7.24], [2.71, 12.17, 7.82], [0.0, 14.72, 7.8], [1.36, 18.31, 7.76], [4.05, 18.31, 7.77], [5.42, 12.22, 7.7], [2.7, 14.53, 7.83], [2.71, 9.7, 7.94], [5.42, 17.12, 7.94], [2.71, 15.8, 9.11], [0.0, 11.37, 9.41], [5.42, 17.18, 10.49], [2.71, 9.76, 10.51], [4.06, 13.48, 10.49], [1.36, 13.48, 10.49], [2.71, 17.11, 10.43], [5.42, 0.03, 10.54], [0.0, 14.72, 10.53], [2.71, 12.22, 10.5], [0.0, 11.02, 11.93], [2.71, 15.93, 11.83], [2.71, 12.29, 13.23], [5.42, 14.75, 13.23], [1.35, 18.44, 13.23], [4.06, 18.44, 13.23], [0.0, 12.3, 13.23], [2.71, 14.74, 13.23], [2.71, 9.85, 13.23], [5.42, 17.19, 13.23], [2.71, 15.98, 14.58], [0.0, 11.06, 14.58], [0.0, 17.21, 15.94], [2.71, 9.83, 15.94], [4.06, 13.52, 15.94], [1.35, 13.52, 15.94], [2.71, 17.22, 15.94], [5.42, 19.65, 15.94], [0.0, 14.76, 15.94], [2.71, 12.28, 15.94], [0.0, 11.06, 17.29], [2.71, 15.98, 17.29], [2.71, 12.29, 18.65], [0.0, 14.75, 18.65], [1.35, 18.44, 18.65], [4.06, 18.44, 18.65], [0.0, 12.3, 18.65], [2.71, 14.74, 18.65], [2.71, 9.85, 18.65], [5.42, 17.19, 18.65], [2.74, 15.79, 20.18], [0.03, 11.01, 19.95], [0.04, 17.16, 21.41], [2.73, 9.71, 21.27], [4.17, 13.53, 21.34], [1.47, 13.5, 21.36], [2.75, 17.02, 21.56], [5.35, 19.6, 21.29], [0.12, 14.74, 21.43], [2.83, 12.27, 21.24], [0.15, 11.06, 22.58], [3.04, 16.16, 23.18], [2.98, 12.16, 23.83], [0.37, 14.83, 24.19], [1.34, 18.29, 24.25], [4.05, 18.66, 24.29], [0.21, 12.41, 23.78], [3.38, 14.95, 24.63], [2.9, 9.78, 23.64], [5.26, 17.25, 23.89], [0.32, 11.34, 25.48], [0.66, 9.39, 47.54], [4.77, 11.35, 47.54], [3.38, 11.35, 45.65], [2.05, 9.38, 45.65], [0.67, 9.38, 43.74], [4.76, 11.34, 43.74], [3.38, 11.34, 41.83], [2.04, 9.37, 41.83], [0.67, 9.37, 39.92], [4.75, 11.34, 39.92], [3.38, 11.34, 38.0], [2.04, 9.37, 38.0], [0.67, 9.37, 36.09], [4.75, 11.34, 36.09], [3.38, 11.34, 34.17], [2.04, 9.37, 34.17], [0.67, 9.37, 32.26], [4.75, 11.34, 32.26], [3.31, 11.34, 30.43], [2.07, 9.33, 30.37], [0.68, 9.38, 28.48], [4.77, 11.32, 28.66], [3.62, 11.29, 26.69], [1.9, 9.64, 26.49], [1.52, 9.39, 48.76], [3.91, 11.35, 48.76], [0.66, 13.32, 47.54], [4.77, 15.28, 47.54], [3.38, 15.28, 45.65], [2.05, 13.31, 45.65], [0.67, 13.31, 43.74], [4.76, 15.28, 43.74], [3.38, 15.27, 41.83], [2.04, 13.3, 41.83], [0.67, 13.31, 39.92], [4.75, 15.27, 39.92], [3.38, 15.27, 38.0], [2.04, 13.3, 38.0], [0.67, 13.31, 36.09], [4.75, 15.27, 36.09], [3.38, 15.27, 34.17], [2.04, 13.3, 34.17], [0.67, 13.31, 32.26], [4.75, 15.27, 32.26], [3.42, 15.3, 30.24], [2.05, 13.36, 30.37], [0.61, 13.3, 28.53], [4.71, 15.28, 28.18], [3.03, 15.19, 26.27], [1.97, 13.06, 26.69], [1.52, 13.32, 48.76], [3.91, 15.28, 48.76], [0.66, 17.25, 47.54], [4.77, 19.22, 47.54], [3.38, 19.21, 45.65], [2.05, 17.25, 45.65], [0.67, 17.24, 43.74], [4.76, 19.21, 43.74], [3.38, 19.2, 41.83], [2.04, 17.24, 41.83], [0.67, 17.24, 39.92], [4.75, 19.2, 39.92], [3.38, 19.2, 38.0], [2.04, 17.24, 38.0], [0.67, 17.24, 36.09], [4.75, 19.2, 36.09], [3.38, 19.2, 34.17], [2.04, 17.24, 34.17], [0.67, 17.24, 32.26], [4.75, 19.2, 32.26], [3.36, 19.16, 30.37], [2.0, 17.22, 30.28], [0.68, 17.28, 28.27], [4.74, 19.22, 28.48], [3.52, 19.48, 26.49], [2.16, 17.44, 26.39], [1.52, 17.25, 48.76], [3.91, 19.22, 48.76], [0.66, 1.52, 47.54], [4.77, 3.48, 47.54], [3.38, 3.48, 45.65], [2.05, 1.51, 45.65], [0.67, 1.51, 43.74], [4.76, 3.48, 43.74], [3.38, 3.47, 41.83], [2.04, 1.51, 41.83], [0.67, 1.51, 39.92], [4.75, 3.47, 39.92], [3.38, 3.47, 38.0], [2.04, 1.51, 38.0], [0.67, 1.51, 36.09], [4.75, 3.47, 36.09], [3.38, 3.47, 34.17], [2.04, 1.51, 34.17], [0.67, 1.51, 32.26], [4.75, 3.47, 32.26], [3.38, 3.52, 30.37], [2.12, 1.51, 30.43], [0.65, 1.49, 28.66], [4.82, 3.47, 28.53], [3.45, 3.22, 26.7], [1.8, 1.46, 26.68], [1.52, 1.52, 48.76], [3.91, 3.49, 48.76], [0.66, 5.45, 47.54], [4.77, 7.42, 47.54], [3.38, 7.41, 45.65], [2.05, 5.45, 45.65], [0.67, 5.44, 43.74], [4.76, 7.41, 43.74], [3.38, 7.41, 41.83], [2.04, 5.44, 41.83], [0.67, 5.44, 39.92], [4.75, 7.41, 39.92], [3.38, 7.41, 38.0], [2.04, 5.44, 38.0], [0.67, 5.44, 36.09], [4.75, 7.41, 36.09], [3.38, 7.41, 34.17], [2.04, 5.44, 34.17], [0.67, 5.44, 32.26], [4.75, 7.41, 32.26], [3.43, 7.39, 30.28], [2.01, 5.47, 30.24], [0.72, 5.45, 28.18], [4.75, 7.44, 28.27], [3.27, 7.6, 26.39], [2.4, 5.35, 26.28], [1.52, 5.45, 48.76], [3.91, 7.42, 48.76]], "relaxed_positions_A": [[5.42, 0.55, 7.24], [2.71, 2.34, 7.82], [0.0, 4.89, 7.8], [1.36, 8.48, 7.76], [4.05, 8.47, 7.77], [5.42, 2.39, 7.7], [2.7, 4.7, 7.83], [2.71, 19.53, 7.94], [5.42, 7.28, 7.94], [2.71, 5.97, 9.11], [0.0, 1.54, 9.41], [5.42, 7.35, 10.49], [2.71, 19.59, 10.51], [4.06, 3.64, 10.49], [1.36, 3.64, 10.49], [2.71, 7.28, 10.43], [5.42, 9.86, 10.54], [0.0, 4.89, 10.53], [2.71, 2.39, 10.5], [0.0, 1.19, 11.93], [2.71, 6.1, 11.83], [2.71, 2.46, 13.23], [5.42, 4.92, 13.23], [1.35, 8.6, 13.23], [4.06, 8.6, 13.23], [0.0, 2.47, 13.23], [2.71, 4.9, 13.23], [2.71, 0.01, 13.23], [5.42, 7.36, 13.23], [2.71, 6.15, 14.58], [0.0, 1.23, 14.58], [0.0, 7.37, 15.94], [2.71, 0.0, 15.94], [4.06, 3.69, 15.94], [1.35, 3.69, 15.94], [2.71, 7.39, 15.94], [5.42, 9.82, 15.94], [0.0, 4.93, 15.94], [2.71, 2.44, 15.94], [0.0, 1.23, 17.29], [2.71, 6.15, 17.29], [2.71, 2.46, 18.65], [0.0, 4.92, 18.65], [1.35, 8.6, 18.65], [4.06, 8.6, 18.65], [0.0, 2.47, 18.65], [2.71, 4.9, 18.65], [2.71, 0.01, 18.65], [5.42, 7.36, 18.65], [2.68, 5.98, 20.16], [5.4, 1.19, 19.96], [5.37, 7.34, 21.4], [2.7, 19.55, 21.26], [3.96, 3.67, 21.36], [1.26, 3.71, 21.34], [2.66, 7.2, 21.55], [0.05, 9.77, 21.3], [5.3, 4.91, 21.45], [2.6, 2.43, 21.24], [5.28, 1.23, 22.59], [2.38, 6.3, 23.14], [2.43, 2.34, 23.81], [5.04, 5.0, 24.17], [1.3, 8.88, 24.35], [4.04, 8.45, 24.25], [5.26, 2.61, 23.76], [2.04, 5.11, 24.6], [2.57, 19.59, 23.65], [0.11, 7.43, 23.91], [5.05, 1.55, 25.41], [5.42, 10.38, 7.24], [2.71, 12.17, 7.82], [0.0, 14.72, 7.8], [1.36, 18.31, 7.76], [4.05, 18.31, 7.77], [5.42, 12.22, 7.7], [2.7, 14.53, 7.83], [2.71, 9.7, 7.94], [5.42, 17.12, 7.94], [2.71, 15.8, 9.11], [0.0, 11.37, 9.41], [5.42, 17.18, 10.49], [2.71, 9.76, 10.51], [4.06, 13.48, 10.49], [1.36, 13.48, 10.49], [2.71, 17.11, 10.43], [5.42, 0.03, 10.54], [0.0, 14.72, 10.53], [2.71, 12.22, 10.5], [0.0, 11.02, 11.93], [2.71, 15.93, 11.83], [2.71, 12.29, 13.23], [5.42, 14.75, 13.23], [1.35, 18.44, 13.23], [4.06, 18.44, 13.23], [0.0, 12.3, 13.23], [2.71, 14.74, 13.23], [2.71, 9.85, 13.23], [5.42, 17.19, 13.23], [2.71, 15.98, 14.58], [0.0, 11.06, 14.58], [0.0, 17.21, 15.94], [2.71, 9.83, 15.94], [4.06, 13.52, 15.94], [1.35, 13.52, 15.94], [2.71, 17.22, 15.94], [5.42, 19.65, 15.94], [0.0, 14.76, 15.94], [2.71, 12.28, 15.94], [0.0, 11.06, 17.29], [2.71, 15.98, 17.29], [2.71, 12.29, 18.65], [0.0, 14.75, 18.65], [1.35, 18.44, 18.65], [4.06, 18.44, 18.65], [0.0, 12.3, 18.65], [2.71, 14.74, 18.65], [2.71, 9.85, 18.65], [5.42, 17.19, 18.65], [2.74, 15.81, 20.16], [0.02, 11.02, 19.96], [0.05, 17.17, 21.4], [2.72, 9.71, 21.26], [4.16, 13.54, 21.34], [1.46, 13.5, 21.36], [2.76, 17.03, 21.55], [5.37, 19.6, 21.3], [0.12, 14.74, 21.45], [2.82, 12.27, 21.24], [0.14, 11.06, 22.59], [3.04, 16.13, 23.14], [3.0, 12.17, 23.81], [0.39, 14.83, 24.17], [1.39, 18.29, 24.25], [4.13, 18.71, 24.35], [0.16, 12.44, 23.76], [3.38, 14.94, 24.59], [2.85, 9.75, 23.65], [5.31, 17.27, 23.91], [0.37, 11.38, 25.41], [0.66, 9.39, 47.54], [4.77, 11.35, 47.54], [3.38, 11.35, 45.65], [2.05, 9.38, 45.65], [0.67, 9.38, 43.75], [4.75, 11.34, 43.75], [3.38, 11.34, 41.84], [2.04, 9.37, 41.84], [0.67, 9.37, 39.92], [4.75, 11.34, 39.92], [3.38, 11.34, 38.01], [2.04, 9.37, 38.01], [0.67, 9.37, 36.09], [4.75, 11.34, 36.09], [3.38, 11.34, 34.18], [2.04, 9.37, 34.18], [0.67, 9.37, 32.26], [4.75, 11.34, 32.26], [3.31, 11.34, 30.43], [2.07, 9.32, 30.38], [0.69, 9.38, 28.51], [4.78, 11.31, 28.65], [3.67, 11.27, 26.65], [1.88, 9.7, 26.51], [1.52, 9.39, 48.77], [3.91, 11.35, 48.77], [0.66, 13.32, 47.54], [4.77, 15.28, 47.54], [3.38, 15.28, 45.65], [2.05, 13.31, 45.65], [0.67, 13.31, 43.75], [4.75, 15.28, 43.75], [3.38, 15.27, 41.84], [2.04, 13.3, 41.84], [0.67, 13.31, 39.92], [4.75, 15.27, 39.92], [3.38, 15.27, 38.01], [2.04, 13.3, 38.01], [0.67, 13.31, 36.09], [4.75, 15.27, 36.09], [3.38, 15.27, 34.18], [2.04, 13.3, 34.18], [0.67, 13.31, 32.26], [4.75, 15.27, 32.26], [3.41, 15.3, 30.25], [2.04, 13.36, 30.37], [0.62, 13.29, 28.5], [4.68, 15.27, 28.17], [3.01, 15.17, 26.24], [1.98, 13.0, 26.65], [1.52, 13.32, 48.77], [3.91, 15.28, 48.77], [0.66, 17.25, 47.54], [4.77, 19.22, 47.54], [3.38, 19.21, 45.65], [2.05, 17.25, 45.65], [0.67, 17.24, 43.75], [4.75, 19.21, 43.75], [3.38, 19.2, 41.84], [2.04, 17.24, 41.84], [0.67, 17.24, 39.92], [4.75, 19.2, 39.92], [3.38, 19.2, 38.01], [2.04, 17.24, 38.01], [0.67, 17.24, 36.09], [4.75, 19.2, 36.09], [3.38, 19.2, 34.18], [2.04, 17.24, 34.18], [0.67, 17.24, 32.26], [4.75, 19.2, 32.26], [3.35, 19.16, 30.38], [1.99, 17.21, 30.29], [0.68, 17.26, 28.28], [4.74, 19.21, 28.51], [3.54, 19.53, 26.51], [2.19, 17.43, 26.4], [1.52, 17.25, 48.77], [3.91, 19.22, 48.77], [0.66, 1.52, 47.54], [4.77, 3.48, 47.54], [3.38, 3.48, 45.65], [2.05, 1.51, 45.65], [0.67, 1.51, 43.75], [4.75, 3.48, 43.75], [3.38, 3.47, 41.84], [2.04, 1.51, 41.84], [0.67, 1.51, 39.92], [4.75, 3.47, 39.92], [3.38, 3.47, 38.01], [2.04, 1.51, 38.01], [0.67, 1.51, 36.09], [4.75, 3.47, 36.09], [3.38, 3.47, 34.18], [2.04, 1.51, 34.18], [0.67, 1.51, 32.26], [4.75, 3.47, 32.26], [3.38, 3.53, 30.37], [2.11, 1.51, 30.43], [0.65, 1.48, 28.65], [4.8, 3.46, 28.5], [3.44, 3.17, 26.66], [1.76, 1.44, 26.65], [1.52, 1.52, 48.77], [3.91, 3.49, 48.77], [0.66, 5.45, 47.54], [4.77, 7.42, 47.54], [3.38, 7.41, 45.65], [2.05, 5.45, 45.65], [0.67, 5.44, 43.75], [4.75, 7.41, 43.75], [3.38, 7.41, 41.84], [2.04, 5.44, 41.84], [0.67, 5.44, 39.92], [4.75, 7.41, 39.92], [3.38, 7.41, 38.01], [2.04, 5.44, 38.01], [0.67, 5.44, 36.09], [4.75, 7.41, 36.09], [3.38, 7.41, 34.18], [2.04, 5.44, 34.18], [0.67, 5.44, 32.26], [4.75, 7.41, 32.26], [3.43, 7.38, 30.29], [2.01, 5.46, 30.25], [0.74, 5.44, 28.17], [4.75, 7.43, 28.28], [3.24, 7.6, 26.4], [2.41, 5.33, 26.24], [1.52, 5.45, 48.77], [3.91, 7.42, 48.77]], "largest_force_eV_per_A": 0.043}, "notes_on_the_results": {"warnings": ["SrCu₂O₂'s bare levels, and so the dipole, are those of its partly filled plane, and may be far from a real surface's. So may the line-up, where the crystals hardly bond.", "Alone, the slab of Si has states deep in its gap, as a face that isn't fully reconstructed does. Its bare levels, the dipole and the work may therefore be far from a real surface's, and so may the line-up where the crystals hardly bond.", "The joined cell has next to no gap in r²SCAN, so the offsets depend on how the states there are filled."]}, "run_times": ["structure search with the learned potential PET-MAD and D3 (270 atoms): 455 s on 16 vCPUs (Intel Xeon).", "r²SCAN+rVV10 potentials and edges of a bulk crystal in our DFT code, 2 runs (2 to 10 atoms): 5 to 8 s each on 16 vCPUs (Intel Xeon).", "HSE06 band edges of a bulk crystal in our DFT code, 2 runs (2 to 10 atoms): 6 to 11 s each on 16 vCPUs (AMD EPYC, Intel Xeon).", "r²SCAN+rVV10 relaxation of a slab in our DFT code, 3 runs (130 to 270 atoms): 207 to 1,608 s each on 16 vCPUs (AMD EPYC).", "r²SCAN+rVV10 single point of a slab in our DFT code, 3 runs (130 to 270 atoms): 62 to 660 s each on 16 vCPUs (AMD EPYC)."]}